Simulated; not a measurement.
{"material": "P4₂/nmc Nb₄O₅(100) on F-43m GaAs(110)", "family": "metals on semiconductors and insulators", "design": {"substrate": "GaAs", "film": "Nb4O5", "fit": 1}, "method": "One abrupt interface between two stoichiometric slabs in vacuum, at 0 K, with the film strained to the substrate. Indices are on the axes of each space group's standard setting. Each crystal was relaxed beforehand in r²SCAN+rVV10 in VASP. The learned potential PET-MAD ranked its faces and endings, and with D3 chose the arrangement, and but for magnetic metals and some other magnets set the film's thinning and inner displacements and each slab's far face, which DFT holds as they are. r²SCAN+rVV10 in our DFT code (PAW, 480 eV, dipole correction) relaxed up to 6 Å on each side of the interface, and the same atoms of each slab alone, for up to three pairs of endings. The values are those of the pair with the highest work of separation less the cost of its two cuts, which is the potential's less what the bare slabs gain in DFT. Band edges are those of the unstrained bulk crystals in HSE06, plus any spin–orbit shift from r²SCAN in VASP, lined up by the atoms' potentials in each slab's middle, and followed to the interface along any field there.", "check_against_measurements": {"summary": "The barriers were compared with published measurements on 249 pairs, whatever face was measured and with a pair's two barriers related by its measured gap, and were 0.45 eV off for electrons and 0.53 for holes (root mean square), with the largest misses on wide gaps. Their differences between two substrates under one metal beat predicting none, though for electrons only narrowly without the gaps of over 5 eV, but those between two metals on one substrate didn't: they were 0.44 eV off against 0.38, though 70% of those measured at 0.2 eV or more had the right sign. The works were compared with those of 62 pairs, mostly from liquid drops on ceramics or glass and then raised by 28% (the median by which the solid metals' calculated surface energies exceed their liquids' measured surface tensions), and were 0.76 J/m² too high on average, most of all on nitrides, SiC and diamond, and their differences were worse than predicting none (1.04 against 0.54 J/m²). The dipole is unchecked. Where two metals' barriers were calculated to differ by 0.65 eV or more, the measured difference was typically a third of that, so a ranking of metals is the calculation's, and may not hold in real contacts. The 25 electron barriers that were calculated at 0.6 eV or less, with 1.5 eV or more for holes, were 0.5 eV too low on average. About a fifth of the library was added after this comparison: most of its magnets, ordered alloys and semimetals, every crystal of over 24 atoms, and those with Pr, Nd or a noble gas. Eleven electron barriers with those metals, seven of them Cr's, were then 0.77 eV off, or 0.43 without Cr on BN, which was 2.2 eV too low. Three more were stopped unfinished.", "properties": {"electron barrier": {"bar": "missed, with an error in a change of substrate of 0.63 eV, against a bar of 0.40 and 1.31 for predicting no change", "least_change_taken_as_resolved": "0.65 eV"}, "hole barrier": {"bar": "missed, with an error in a change of substrate of 0.80 eV, against a bar of 0.40 and 1.71 for predicting no change", "least_change_taken_as_resolved": "0.8 eV"}}, "failed": {"a barrier's change between two metals on one substrate": "an error of 0.44 eV, against a bar of 0.40 and 0.38 for predicting no change", "work of separation": "an error in a change of 1.04 J/m², against a bar of 0.45 and 0.54 for predicting no change"}}, "known_limit": "Against measurements of liquid metals on crystals with a gap, this method's works of separation did worse than predicting no change. They are those of ideal, clean faces, and can be many times the measured ones, above all on diamond, SiC and nitrides. Our DFT code often warns that a k-mesh, which is shifted off Γ, lacks the crystal's symmetry. For 107 bulk crystals with that warning, the HSE06 gaps were within 0.1 eV of VASP's. Its effect on the slabs is untested.", "warnings": ["Nothing tests how far the two crystals would react in time, or whether this interface could be grown. Other faces, endings or oxygen contents can give very different values."], "caution": "Some of these results are doubtful; see the notes after them.", "substrate": {"formula": "GaAs", "space_group": "F-43m", "lattice_lengths_A": [5.65, 5.65, 5.65], "face": "(110)", "cells_in_the_ending": 1, "outer_planes_before_relaxing": "GaAs, GaAs at 2.0 Å", "on_the_relaxed_bare_face": "each element's outermost atom lies at a depth of 0.0 Å for As and 0.7 Å for Ga", "hse06_gap_eV": 1.31, "r2scan_rvv10_gap_without_spin_orbit_coupling_eV": 1.02, "spin_orbit_coupling_included": true, "bare_ionisation_energy_eV": 5.18, "bare_electron_affinity_eV": 3.87}, "film": {"formula": "Nb4O5", "space_group": "P4_2/nmc", "lattice_lengths_A": [6.645, 6.645, 4.8], "face": "(100)", "cells_in_the_ending": 1, "outer_planes_before_relaxing": "Nb₂O, NbO₂ at 1.4 Å, NbO₂ at 1.9 Å", "on_the_relaxed_bare_face": "each element's outermost atom lies at a depth of 0.0 Å for O and 0.4 Å for Nb", "note": "The lattice lengths are the unstrained crystal's, and the bare levels the strained film's.", "bare_work_function_eV": 3.78}, "fit": "2 cells of Nb₄O₅(100) on 3 of GaAs(110), with [010] along [1-1-2], in 67.7 Å² and 144 atoms; the film is strained by +4.1% and +1.9% in the plane and −2.4% along its normal", "values": {"electron_barrier_eV": 0.81, "hole_barrier_eV": 0.49, "work_of_separation_J_per_m2": 2.02, "shortest_distance_across_A": 1.91, "interface_dipole_eV": -0.9}, "standard_errors": {}, "definitions": {"electron_barrier_eV": "The substrate's conduction edge less the Fermi level.", "hole_barrier_eV": "The Fermi level less the substrate's valence edge.", "work_of_separation_J_per_m2": "The energy to part the interface into two relaxed slabs, with the film still strained.", "shortest_distance_across_A": "The shortest distance between an atom of the substrate and one of the film.", "interface_dipole_eV": "How far joining raises the film's levels against the substrate's, from where a common vacuum level puts them."}, "search": ["the learned potential PET-MAD, with D3's dispersion, relaxed 48 placings of 3 pairs of endings, and has a work of separation of 2.08 J/m² for this one", "GaAs ends, before relaxing and in one cell of its face, in GaAs, GaAs at 2.0 Å", "Nb₄O₅ ends, before relaxing and in one cell of its face, in Nb₂O, NbO₂ at 1.4 Å, NbO₂ at 1.9 Å"], "other_endings": ["in the same DFT with Nb₄O₅ ending in NbO₂, Nb₂O at 1.4 Å, NbO₂ at 2.8 Å, which ranks 0.97 J/m² behind: electron barrier 0.80 eV, hole barrier 0.50 eV, dipole −0.56 eV and work of separation 1.15 J/m², with a bare work function of 4.11 eV for Nb₄O₅ and O–Ga nearest across (its joined cell's furthest atom, of O, moved 2.14 Å; less sure, for a rearranged joined cell)", "in the same DFT with Nb₄O₅ ending in NbO₂, NbO₂ at 0.6 Å, Nb₂O at 2.0 Å, which ranks 1.27 J/m² behind: electron barrier 1.02 eV, hole barrier 0.29 eV, dipole −0.71 eV and work of separation 0.85 J/m², with a bare work function of 4.18 eV for Nb₄O₅ and Nb–Ga nearest across (its joined cell's furthest atom, of Ga, moved 0.57 Å)"], "bonding": "shortest distance across 1.91 Å (O–Ga, the film's atom first); contacts within 1.17 times their covalent radii and 0.7 Å of both atoms' shortest: O–Ga 1.5 per nm² at 1.91 Å, Nb–As 8.9 per nm² at 2.56–2.97 Å, Nb–Ga 11.8 per nm² at 2.60–3.14 Å", "structure": {"cell_A": [[3.995, 5.65, 0.0], [-7.99, 5.65, 0.0], [0.0, 0.0, 50.4]], "symbols": "Ga As Ga As Ga As Ga As Ga As Ga As Ga As Ga As Ga As Ga As Ga As Ga As Ga As Ga As Ga As Ga As Ga As Ga As Ga As Ga As Ga As Ga As Ga As Ga As Ga As Ga As Ga As Ga As Ga As Ga As Ga As Ga As Ga As Ga As Ga As Ga As Nb O O O O Nb Nb Nb O Nb O O O O Nb Nb Nb O Nb O O O O Nb Nb Nb O Nb O O O O Nb Nb Nb O Nb O O O O Nb Nb Nb O Nb O O O O Nb Nb Nb O Nb O O O O Nb Nb Nb O Nb O O O O Nb Nb Nb O", "substrate_atoms": 72, "positions_from_the_learned_potential_A": [[-2.0, 8.07, 8.12], [-4.0, 6.88, 7.45], [-4.0, 5.66, 9.61], [-6.0, 4.25, 9.71], [-2.0, 8.46, 11.7], [-4.0, 7.04, 11.67], [-3.99, 5.65, 13.69], [-5.99, 4.24, 13.69], [-2.0, 8.47, 15.68], [-3.99, 7.06, 15.68], [-3.99, 5.65, 17.68], [-5.99, 4.24, 17.68], [-2.0, 8.47, 19.68], [-3.99, 7.06, 19.68], [-3.99, 5.65, 21.68], [-5.99, 4.24, 21.68], [-2.0, 8.47, 23.67], [-3.99, 7.06, 23.67], [-4.01, 5.67, 25.67], [-6.02, 4.29, 25.64], [-1.99, 8.4, 27.5], [-4.03, 7.06, 27.68], [-3.73, 5.61, 29.62], [-1.62, 9.37, 29.81], [-6.0, 8.07, 8.12], [-0.01, 1.23, 7.45], [-0.0, 0.01, 9.61], [1.99, 4.25, 9.71], [-5.99, 8.46, 11.7], [-0.0, 1.39, 11.67], [-7.99, 5.65, 13.69], [2.0, 4.24, 13.69], [2.0, 2.82, 15.68], [0.0, 1.41, 15.68], [0.0, 0.0, 17.68], [2.0, 4.24, 17.68], [2.0, 2.82, 19.68], [0.0, 1.41, 19.68], [-7.99, 5.65, 21.68], [2.0, 4.24, 21.68], [2.0, 2.82, 23.67], [0.0, 1.41, 23.67], [-0.03, 0.04, 25.74], [2.03, 4.18, 25.73], [1.93, 2.83, 27.79], [-0.04, 1.36, 27.84], [3.38, 6.0, 30.14], [2.22, 3.9, 29.96], [-2.0, 2.42, 8.12], [-0.01, 6.88, 7.45], [-0.0, 5.66, 9.61], [-2.0, 4.25, 9.71], [-2.0, 2.81, 11.7], [-0.0, 7.04, 11.67], [0.0, 5.65, 13.69], [-2.0, 4.24, 13.69], [-2.0, 2.82, 15.68], [0.0, 7.06, 15.68], [0.0, 5.65, 17.68], [-2.0, 4.24, 17.68], [-2.0, 2.82, 19.68], [0.0, 7.06, 19.68], [0.0, 5.65, 21.68], [-2.0, 4.24, 21.68], [-2.0, 2.82, 23.67], [0.0, 7.06, 23.67], [0.06, 5.57, 25.61], [-1.99, 4.3, 25.57], [-1.96, 2.85, 27.46], [0.03, 7.07, 27.54], [0.42, 7.84, 29.85], [-1.78, 4.19, 29.52], [3.23, 5.76, 42.62], [-1.07, 6.55, 42.95], [-2.94, 3.91, 42.94], [1.27, 5.4, 42.56], [-1.07, 2.08, 42.55], [0.96, 3.13, 42.44], [-1.84, 3.42, 41.27], [-0.24, 5.68, 41.27], [0.23, 7.89, 41.14], [0.96, 3.14, 39.85], [1.24, 5.32, 39.8], [-1.01, 2.15, 39.8], [-1.03, 6.4, 39.38], [-2.78, 3.92, 39.38], [3.23, 5.77, 39.27], [-1.93, 2.64, 37.97], [0.47, 6.02, 37.97], [0.03, 3.8, 37.97], [3.24, 5.76, 36.62], [-1.06, 6.4, 36.58], [-2.79, 3.96, 36.58], [1.22, 5.36, 36.12], [-1.03, 2.17, 36.15], [0.94, 3.17, 36.13], [-1.93, 3.46, 34.74], [-0.32, 5.76, 34.7], [-0.06, 8.01, 34.57], [0.94, 3.14, 33.49], [1.26, 5.31, 33.43], [-0.98, 2.06, 33.55], [-1.0, 6.33, 32.71], [-2.82, 3.86, 32.82], [3.27, 5.74, 32.87], [-1.69, 2.54, 31.62], [0.66, 5.63, 31.46], [-0.16, 3.82, 31.86], [-0.76, 8.59, 42.62], [-5.06, 9.38, 42.95], [-6.94, 6.73, 42.94], [-2.73, 8.22, 42.56], [-5.07, 4.91, 42.55], [-3.03, 5.96, 42.44], [-5.83, 6.25, 41.27], [-4.24, 8.5, 41.27], [-3.76, 10.71, 41.14], [-3.03, 5.96, 39.85], [-2.76, 8.14, 39.8], [-5.0, 4.97, 39.8], [-5.02, 9.22, 39.38], [-6.78, 6.75, 39.38], [-0.76, 8.59, 39.27], [-5.92, 5.47, 37.97], [-3.53, 8.84, 37.97], [-3.97, 6.62, 37.97], [-0.75, 8.59, 36.62], [-5.06, 9.22, 36.58], [-6.79, 6.78, 36.58], [-2.75, 8.17, 36.11], [-5.01, 4.98, 36.14], [-3.06, 5.99, 36.08], [-5.85, 6.27, 34.77], [-4.26, 8.5, 34.73], [-3.93, 10.82, 34.73], [-3.02, 5.93, 33.33], [-2.76, 8.08, 33.24], [-4.99, 4.89, 33.4], [-5.07, 9.21, 32.94], [-6.77, 6.8, 32.93], [-0.74, 8.5, 32.64], [-5.91, 5.48, 31.67], [-3.57, 8.98, 31.52], [-4.04, 6.48, 31.29]], "relaxed_positions_A": [[-2.0, 8.07, 8.12], [-4.0, 6.88, 7.45], [-4.0, 5.66, 9.61], [-6.0, 4.25, 9.71], [-2.0, 8.46, 11.7], [-4.0, 7.04, 11.67], [-3.99, 5.65, 13.69], [-5.99, 4.24, 13.69], [-2.0, 8.47, 15.68], [-3.99, 7.06, 15.68], [-3.99, 5.65, 17.68], [-5.99, 4.24, 17.68], [-2.0, 8.47, 19.68], [-3.99, 7.06, 19.68], [-3.99, 5.65, 21.68], [-5.99, 4.24, 21.68], [-2.0, 8.47, 23.67], [-3.99, 7.06, 23.67], [-4.02, 5.68, 25.68], [-6.01, 4.28, 25.66], [-1.96, 8.38, 27.52], [-4.06, 7.11, 27.66], [-3.84, 5.68, 29.62], [-1.63, 9.29, 29.82], [-6.0, 8.07, 8.12], [-0.01, 1.23, 7.45], [-0.0, 0.01, 9.61], [1.99, 4.25, 9.71], [-5.99, 8.46, 11.7], [-0.0, 1.39, 11.67], [-7.99, 5.65, 13.69], [2.0, 4.24, 13.69], [2.0, 2.82, 15.68], [0.0, 1.41, 15.68], [0.0, 0.0, 17.68], [2.0, 4.24, 17.68], [2.0, 2.82, 19.68], [0.0, 1.41, 19.68], [-7.99, 5.65, 21.68], [2.0, 4.24, 21.68], [2.0, 2.82, 23.67], [0.0, 1.41, 23.67], [-0.02, 0.04, 25.75], [2.03, 4.2, 25.68], [1.92, 2.9, 27.76], [-0.05, 1.42, 27.82], [3.44, 6.11, 30.13], [2.29, 4.01, 29.88], [-2.0, 2.42, 8.12], [-0.01, 6.88, 7.45], [-0.0, 5.66, 9.61], [-2.0, 4.25, 9.71], [-2.0, 2.81, 11.7], [-0.0, 7.04, 11.67], [0.0, 5.65, 13.69], [-2.0, 4.24, 13.69], [-2.0, 2.82, 15.68], [0.0, 7.06, 15.68], [0.0, 5.65, 17.68], [-2.0, 4.24, 17.68], [-2.0, 2.82, 19.68], [0.0, 7.06, 19.68], [0.0, 5.65, 21.68], [-2.0, 4.24, 21.68], [-2.0, 2.82, 23.67], [0.0, 7.06, 23.67], [0.05, 5.58, 25.62], [-2.01, 4.3, 25.57], [-2.04, 2.83, 27.44], [0.0, 6.97, 27.63], [0.43, 7.94, 29.9], [-1.9, 4.26, 29.43], [3.28, 5.86, 42.57], [-1.02, 6.65, 42.9], [-2.89, 4.0, 42.9], [1.31, 5.49, 42.52], [-1.03, 2.18, 42.51], [1.01, 3.23, 42.39], [-1.79, 3.52, 41.22], [-0.19, 5.77, 41.22], [0.28, 7.98, 41.1], [1.01, 3.23, 39.81], [1.29, 5.41, 39.76], [-0.96, 2.24, 39.75], [-0.98, 6.49, 39.34], [-2.74, 4.02, 39.34], [3.28, 5.86, 39.23], [-1.88, 2.74, 37.93], [0.51, 6.11, 37.93], [0.08, 3.89, 37.93], [3.29, 5.86, 36.58], [-1.02, 6.49, 36.54], [-2.75, 4.05, 36.54], [1.26, 5.46, 36.06], [-0.98, 2.26, 36.09], [0.98, 3.27, 36.08], [-1.89, 3.54, 34.69], [-0.27, 5.86, 34.65], [0.1, 8.06, 34.54], [1.01, 3.22, 33.43], [1.34, 5.43, 33.41], [-0.95, 2.17, 33.48], [-0.96, 6.43, 32.67], [-2.74, 3.95, 32.77], [3.35, 5.83, 32.87], [-1.62, 2.75, 31.57], [0.83, 5.71, 31.44], [-0.07, 3.93, 31.79], [-0.71, 8.68, 42.57], [-5.02, 9.47, 42.9], [-6.89, 6.83, 42.9], [-2.68, 8.32, 42.52], [-5.02, 5.0, 42.51], [-2.98, 6.05, 42.39], [-5.79, 6.34, 41.22], [-4.19, 8.6, 41.22], [-3.71, 10.81, 41.1], [-2.98, 6.05, 39.81], [-2.71, 8.24, 39.76], [-4.96, 5.07, 39.75], [-4.97, 9.32, 39.34], [-6.73, 6.84, 39.34], [-0.72, 8.69, 39.23], [-5.88, 5.56, 37.93], [-3.48, 8.94, 37.93], [-3.92, 6.72, 37.93], [-0.71, 8.68, 36.58], [-5.01, 9.32, 36.54], [-6.74, 6.88, 36.54], [-2.7, 8.26, 36.07], [-4.95, 5.06, 36.09], [-3.01, 6.08, 36.03], [-5.79, 6.34, 34.72], [-4.19, 8.58, 34.69], [-3.81, 10.86, 34.7], [-2.97, 6.03, 33.26], [-2.72, 8.18, 33.19], [-4.95, 4.95, 33.37], [-5.04, 9.27, 32.92], [-6.7, 6.9, 32.9], [-0.7, 8.59, 32.56], [-5.86, 5.52, 31.64], [-3.57, 9.12, 31.48], [-3.98, 6.62, 31.28]], "largest_force_eV_per_A": 0.069}, "notes_on_the_results": {"warnings": ["The joined cell has rearranged, moving an atom of Ga in GaAs by 2.3 Å, and another search could end elsewhere."]}, "run_times": ["structure search with the learned potential PET-MAD and D3 (144 atoms): 514 s on 16 vCPUs (AMD EPYC).", "r²SCAN+rVV10 potentials and edges of a bulk crystal in our DFT code (2 atoms): 9 s on 16 vCPUs (Intel Xeon).", "HSE06 band edges of a bulk crystal in our DFT code (2 atoms): 11 s on 16 vCPUs (Intel Xeon).", "r²SCAN+rVV10 relaxation of a slab in our DFT code, 7 runs (72 to 144 atoms): 55 to 837 s each on 16 vCPUs (AMD EPYC, Intel Xeon).", "r²SCAN+rVV10 single point of a slab in our DFT code, 3 runs (144 atoms): 263 to 412 s each on 60 vCPUs (Intel Xeon).", "r²SCAN+rVV10 single point of a slab in our DFT code, 4 runs (72 atoms): 76 to 145 s each on 16 vCPUs (AMD EPYC, Intel Xeon)."]}